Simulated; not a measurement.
{"formula": "TaPd2Pt", "space_group": "I-4m2", "property": "Bader charges", "method": {"name": "r²SCAN, with Bader's analysis of the density", "program": "our DFT code", "known_error": "In our tests on over 100 crystals, our DFT code's and VASP's mean charges of an element differed by 0.01 e in the median, and by about 0.3 e at most, in perchlorates, where our DFT code's match a calculation with all the electrons."}, "notes": ["A Bader charge is not an oxidation state: in a salt it's usually smaller, and in an alloy it also counts how the atoms share the space.", "Our own script averages the atoms' charges, and gives any maximum of the density on a bond between two like atoms of a non-metal or metalloid to those atoms.", "Electrons between the atoms, as in an electride, count as an atom's unless the density has a maximum there.", "The values leave out spin–orbit coupling."], "structure": {"cell": {"a": 3.926, "c": 7.94}, "sites": [["Ta", "2a", 0, 0, 0], ["Pd", "2b", 0, 0, 0.5], ["Pd", "2c", 0, 0.5, 0.25], ["Pt", "2d", 0, 0.5, 0.75]], "relaxed_in": "r²SCAN", "starting_structure": "a guess, made by putting other elements into another crystal's structure, and relaxing or resizing it with learned potentials"}, "values": {"mean_charges_e": {"Ta": 1.7, "Pd": -0.42, "Pt": -0.86}, "mean_basin_volumes_Å3": {"Ta": 12.6, "Pd": 15.3, "Pt": 18.1}}, "ground_state": {"method": "r²SCAN", "program": "our DFT code", "energy_above_hull_meV_per_atom": 0, "magnetic_order": "none"}, "run_times": {"this_property": ["Our DFT code, r²SCAN single point with Bader charges (4 atoms, 3,456 k-points): 33 s on 4 vCPUs (AMD EPYC)."]}}